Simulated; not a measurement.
{"material": "P6₃/mmc Zr(0001) on Pnma YScO₃(110)", "family": "metals on semiconductors and insulators", "design": {"substrate": "YScO3", "film": "Zr", "fit": 1}, "method": "One abrupt interface between two stoichiometric slabs in vacuum, at 0 K, with the film strained to the substrate. Indices are on the axes of each space group's standard setting. Each crystal was relaxed beforehand in r²SCAN+rVV10 in VASP. The learned potential PET-MAD ranked its faces and endings, and with D3 chose the arrangement, and but for magnetic metals and some other magnets set the film's thinning and inner displacements and each slab's far face, which DFT holds as they are. r²SCAN+rVV10 in our DFT code (PAW, 480 eV, dipole correction) relaxed up to 6 Å on each side of the interface, and the same atoms of each slab alone, for up to three pairs of endings. The values are those of the pair with the highest work of separation less the cost of its two cuts, which is the potential's less what the bare slabs gain in DFT. Band edges are those of the unstrained bulk crystals in HSE06, plus any spin–orbit shift from r²SCAN in VASP, lined up by the atoms' potentials in each slab's middle, and followed to the interface along any field there.", "check_against_measurements": {"summary": "The barriers were compared with published measurements on 249 pairs, whatever face was measured and with a pair's two barriers related by its measured gap, and were 0.45 eV off for electrons and 0.53 for holes (root mean square), with the largest misses on wide gaps. Their differences between two substrates under one metal beat predicting none, though for electrons only narrowly without the gaps of over 5 eV, but those between two metals on one substrate didn't: they were 0.44 eV off against 0.38, though 70% of those measured at 0.2 eV or more had the right sign. The works were compared with those of 62 pairs, mostly from liquid drops on ceramics or glass and then raised by 28% (the median by which the solid metals' calculated surface energies exceed their liquids' measured surface tensions), and were 0.76 J/m² too high on average, most of all on nitrides, SiC and diamond, and their differences were worse than predicting none (1.04 against 0.54 J/m²). The dipole is unchecked. Where two metals' barriers were calculated to differ by 0.65 eV or more, the measured difference was typically a third of that, so a ranking of metals is the calculation's, and may not hold in real contacts. The 25 electron barriers that were calculated at 0.6 eV or less, with 1.5 eV or more for holes, were 0.5 eV too low on average. About a fifth of the library was added after this comparison: most of its magnets, ordered alloys and semimetals, every crystal of over 24 atoms, and those with Pr, Nd or a noble gas. Eleven electron barriers with those metals, seven of them Cr's, were then 0.77 eV off, or 0.43 without Cr on BN, which was 2.2 eV too low. Three more were stopped unfinished.", "properties": {"electron barrier": {"bar": "missed, with an error in a change of substrate of 0.63 eV, against a bar of 0.40 and 1.31 for predicting no change", "least_change_taken_as_resolved": "0.65 eV"}, "hole barrier": {"bar": "missed, with an error in a change of substrate of 0.80 eV, against a bar of 0.40 and 1.71 for predicting no change", "least_change_taken_as_resolved": "0.8 eV"}}, "failed": {"a barrier's change between two metals on one substrate": "an error of 0.44 eV, against a bar of 0.40 and 0.38 for predicting no change", "work of separation": "an error in a change of 1.04 J/m², against a bar of 0.45 and 0.54 for predicting no change"}}, "known_limit": "Against measurements of liquid metals on crystals with a gap, this method's works of separation did worse than predicting no change. They are those of ideal, clean faces, and can be many times the measured ones, above all on diamond, SiC and nitrides.", "warnings": ["Nothing tests how far the two crystals would react in time, or whether this interface could be grown. Other faces, endings or oxygen contents can give very different values."], "caution": "Some of these results are doubtful; see the notes after them.", "substrate": {"formula": "YScO3", "space_group": "Pnma", "lattice_lengths_A": [5.715, 7.888, 5.417], "face": "(110)", "cells_in_the_ending": 1, "outer_planes_before_relaxing": "O₂, YO at 0.7 Å, Sc₂ at 1.4 Å, YO at 2.1 Å (the cut goes through a plane of YO₃, and leaves it partly filled, with O₂)", "on_the_relaxed_bare_face": "each element's outermost atom lies at a depth of 0.0 Å for O, 0.5 Å for Y and 1.2 Å for Sc", "hse06_gap_eV": 6.3, "r2scan_rvv10_gap_without_spin_orbit_coupling_eV": 5.03, "spin_orbit_coupling_included": true, "bare_ionisation_energy_eV": 7.58, "bare_electron_affinity_eV": 1.27}, "film": {"formula": "Zr", "space_group": "P6_3/mmc", "lattice_lengths_A": [3.236, 3.236, 5.14], "face": "(0001)", "cells_in_the_ending": 1, "outer_planes_before_relaxing": "Zr, Zr at 2.6 Å", "note": "The lattice lengths are the unstrained crystal's, and the bare levels the strained film's.", "bare_work_function_eV": 4.42}, "fit": "6 cells of Zr(0001) on 1 of YScO₃(110), with [1-100] along [001], in 52.8 Å² and 110 atoms; the film is strained by +0.3% and −3.4% in the plane and +0.9% along its normal", "values": {"electron_barrier_eV": 1.9, "hole_barrier_eV": 4.4, "work_of_separation_J_per_m2": 2.4, "shortest_distance_across_A": 2.07, "interface_dipole_eV": 1.24}, "standard_errors": {}, "definitions": {"electron_barrier_eV": "The substrate's conduction edge less the Fermi level.", "hole_barrier_eV": "The Fermi level less the substrate's valence edge.", "work_of_separation_J_per_m2": "The energy to part the interface into two relaxed slabs, with the film still strained.", "shortest_distance_across_A": "The shortest distance between an atom of the substrate and one of the film.", "interface_dipole_eV": "How far joining raises the film's levels against the substrate's, from where a common vacuum level puts them."}, "search": ["the learned potential PET-MAD, with D3's dispersion, relaxed 32 placings of 2 pairs of endings, and has a work of separation of 2.51 J/m² for this one", "YScO₃ ends, before relaxing and in one cell of its face, in O₂, YO at 0.7 Å, Sc₂ at 1.4 Å, YO at 2.1 Å (the cut goes through a plane of YO₃, and leaves it partly filled, with O₂)", "Zr ends, before relaxing and in one cell of its face, in Zr, Zr at 2.6 Å"], "other_endings": ["in the same DFT with YScO₃ ending in Y, O₂ at 0.5 Å, O at 0.9 Å, Sc₂ at 1.5 Å (the cut goes through a plane of YO₃, and leaves it partly filled, with O₂), which ranks 0.24 J/m² behind: electron barrier 1.97 eV, hole barrier 4.33 eV, dipole +2.89 eV and work of separation 2.05 J/m², with a bare ionisation energy of 5.86 eV for YScO₃ and Zr–O nearest across (its joined cell's furthest atom, of O, moved 1.20 Å; less sure, for a rearranged joined cell)"], "bonding": "shortest distance across 2.07 Å (Zr–O, the film's atom first); contacts within 1.17 times their covalent radii and 0.7 Å of both atoms' shortest: Zr–O 13.3 per nm² at 2.07–2.48 Å, Zr–Y 1.9 per nm² at 3.01 Å, Zr–Sc 1.9 per nm² at 3.25 Å", "structure": {"cell_A": [[5.417, 0.0, 0.0], [0.0, 9.741, 0.0], [0.0, 0.0, 44.8]], "symbols": "O O Y O Sc Sc O Y O O O O Y O Sc Sc O Y O O O O Y O Sc Sc O Y O O O O Y O Sc Sc O Y O O O O Y O Sc Sc O Y O O O O Y O Sc Sc O Y O O O O Y O Sc Sc O Y O O O O Y O Sc Sc O Y O O Zr Zr Zr Zr Zr Zr Zr Zr Zr Zr Zr Zr Zr Zr Zr Zr Zr Zr Zr Zr Zr Zr Zr Zr Zr Zr Zr Zr Zr Zr", "substrate_atoms": 80, "positions_from_the_learned_potential_A": [[0.7, 5.64, 7.12], [3.44, 7.28, 7.65], [2.66, 5.24, 7.68], [3.9, 3.23, 7.83], [2.57, 2.07, 8.64], [5.25, 6.8, 8.36], [1.34, 0.5, 8.86], [2.68, 8.5, 9.35], [1.79, 3.79, 9.33], [4.27, 5.47, 9.6], [1.55, 6.61, 9.7], [4.78, 8.32, 9.86], [5.09, 3.46, 9.76], [3.81, 1.44, 10.07], [0.12, 0.33, 10.62], [2.6, 5.18, 10.8], [1.7, 8.98, 11.36], [0.08, 7.03, 11.59], [0.75, 2.13, 11.51], [3.72, 3.71, 11.8], [1.01, 5.01, 12.03], [3.38, 6.6, 12.14], [2.85, 1.66, 12.17], [4.4, 9.49, 12.42], [2.71, 8.38, 13.03], [0.0, 3.51, 13.03], [1.03, 7.31, 13.61], [2.61, 5.32, 13.9], [2.01, 0.43, 13.93], [4.39, 2.05, 14.14], [1.68, 3.3, 14.24], [4.71, 4.92, 14.45], [5.31, 0.02, 14.48], [3.73, 7.78, 14.77], [0.0, 6.71, 15.35], [2.71, 1.84, 15.35], [1.68, 5.63, 15.93], [0.1, 3.65, 16.21], [0.7, 8.49, 16.24], [3.73, 0.37, 16.46], [1.03, 1.62, 16.55], [3.41, 3.24, 16.77], [2.81, 8.09, 16.8], [4.39, 6.11, 17.08], [2.71, 5.03, 17.66], [0.0, 0.16, 17.66], [1.03, 3.95, 18.24], [2.61, 1.97, 18.52], [2.01, 6.82, 18.55], [4.39, 8.44, 18.77], [1.68, 9.68, 18.86], [4.71, 1.56, 19.08], [5.31, 6.41, 19.11], [3.73, 4.43, 19.39], [0.0, 3.35, 19.97], [2.71, 8.22, 19.97], [1.68, 2.28, 20.62], [0.13, 0.31, 20.82], [0.7, 5.14, 20.88], [3.71, 6.74, 21.11], [1.03, 8.01, 21.22], [3.43, 9.63, 21.4], [2.8, 4.7, 21.43], [4.39, 2.85, 21.73], [2.77, 1.67, 22.33], [5.4, 6.52, 22.19], [1.11, 0.58, 22.94], [2.55, 8.32, 23.08], [2.05, 3.44, 23.28], [4.42, 5.09, 23.53], [1.71, 6.24, 23.45], [4.65, 7.96, 23.65], [5.34, 3.03, 23.77], [3.98, 1.23, 23.92], [5.34, 9.69, 24.51], [2.71, 4.81, 24.7], [1.56, 8.48, 25.08], [0.14, 6.57, 25.12], [0.97, 4.52, 25.92], [3.65, 6.01, 26.27], [4.56, 7.51, 37.68], [5.36, 5.88, 35.24], [4.52, 7.51, 32.62], [5.28, 5.83, 30.07], [4.47, 7.56, 27.78], [4.56, 1.02, 37.68], [5.36, 9.13, 35.24], [4.52, 1.02, 32.62], [5.38, 9.22, 30.08], [4.59, 1.03, 27.49], [1.85, 9.14, 37.68], [2.65, 7.51, 35.24], [1.81, 9.13, 32.62], [2.56, 7.56, 30.08], [1.71, 9.0, 27.08], [4.56, 4.26, 37.68], [5.36, 2.64, 35.24], [4.52, 4.26, 32.62], [5.41, 2.67, 29.93], [4.6, 4.24, 27.35], [1.85, 2.64, 37.68], [2.65, 1.01, 35.24], [1.81, 2.64, 32.62], [2.64, 0.99, 29.84], [1.78, 2.62, 27.2], [1.85, 5.89, 37.68], [2.65, 4.26, 35.24], [1.81, 5.89, 32.62], [2.67, 4.14, 29.92], [1.88, 5.81, 27.64]], "relaxed_positions_A": [[0.7, 5.64, 7.12], [3.44, 7.28, 7.65], [2.66, 5.24, 7.68], [3.9, 3.23, 7.83], [2.57, 2.07, 8.64], [5.25, 6.8, 8.36], [1.34, 0.5, 8.86], [2.68, 8.5, 9.35], [1.79, 3.79, 9.33], [4.27, 5.47, 9.6], [1.55, 6.61, 9.7], [4.78, 8.32, 9.86], [5.09, 3.46, 9.76], [3.81, 1.44, 10.07], [0.12, 0.33, 10.62], [2.6, 5.18, 10.8], [1.7, 8.98, 11.36], [0.08, 7.03, 11.59], [0.75, 2.13, 11.51], [3.72, 3.71, 11.8], [1.01, 5.01, 12.03], [3.38, 6.6, 12.14], [2.85, 1.66, 12.17], [4.4, 9.49, 12.42], [2.71, 8.38, 13.03], [0.0, 3.51, 13.03], [1.03, 7.31, 13.61], [2.61, 5.32, 13.9], [2.01, 0.43, 13.93], [4.39, 2.05, 14.14], [1.68, 3.3, 14.24], [4.71, 4.92, 14.45], [5.31, 0.02, 14.48], [3.73, 7.78, 14.77], [0.0, 6.71, 15.35], [2.71, 1.84, 15.35], [1.68, 5.63, 15.93], [0.1, 3.65, 16.21], [0.7, 8.49, 16.24], [3.73, 0.37, 16.46], [1.03, 1.62, 16.55], [3.41, 3.24, 16.77], [2.81, 8.09, 16.8], [4.39, 6.11, 17.08], [2.71, 5.03, 17.66], [0.0, 0.16, 17.66], [1.03, 3.95, 18.24], [2.61, 1.97, 18.52], [2.01, 6.82, 18.55], [4.39, 8.44, 18.77], [1.68, 9.68, 18.86], [4.71, 1.56, 19.08], [5.31, 6.41, 19.11], [3.73, 4.43, 19.39], [0.0, 3.35, 19.97], [2.71, 8.22, 19.97], [1.68, 2.29, 20.58], [0.13, 0.32, 20.85], [0.71, 5.14, 20.85], [3.73, 6.73, 21.06], [1.02, 8.0, 21.18], [3.42, 9.63, 21.37], [2.8, 4.69, 21.47], [4.39, 2.84, 21.72], [2.77, 1.68, 22.35], [5.41, 6.51, 22.19], [1.13, 0.55, 22.91], [2.55, 8.33, 23.1], [2.03, 3.43, 23.27], [4.41, 5.09, 23.49], [1.72, 6.24, 23.42], [4.66, 7.97, 23.59], [5.32, 3.04, 23.84], [3.98, 1.2, 23.9], [5.36, 9.68, 24.49], [2.7, 4.8, 24.7], [1.57, 8.47, 25.08], [0.12, 6.57, 25.1], [0.97, 4.53, 25.89], [3.61, 6.03, 26.23], [4.58, 7.52, 37.64], [5.38, 5.89, 35.19], [4.55, 7.52, 32.57], [5.26, 5.84, 30.05], [4.51, 7.53, 27.76], [4.58, 1.03, 37.64], [5.38, 9.14, 35.19], [4.55, 1.03, 32.57], [5.42, 9.24, 30.03], [4.56, 1.03, 27.45], [1.88, 9.14, 37.64], [2.68, 7.52, 35.19], [1.84, 9.14, 32.57], [2.58, 7.63, 30.01], [1.73, 9.02, 27.06], [4.58, 4.27, 37.64], [5.38, 2.65, 35.19], [4.55, 4.27, 32.57], [5.43, 2.69, 29.89], [4.59, 4.27, 27.33], [1.88, 2.65, 37.64], [2.68, 1.02, 35.19], [1.84, 2.65, 32.57], [2.66, 1.0, 29.79], [1.78, 2.6, 27.21], [1.88, 5.9, 37.64], [2.68, 4.27, 35.19], [1.84, 5.9, 32.57], [2.71, 4.12, 29.88], [1.86, 5.82, 27.66]], "largest_force_eV_per_A": 0.01}, "notes_on_the_results": {"warnings": ["YScO₃'s bare levels, and so the dipole, are those of its partly filled plane, and may be far from a real surface's. So may the line-up, where the crystals hardly bond."]}, "run_times": ["structure search with the learned potential PET-MAD and D3 (110 atoms): 235 s on 16 vCPUs (AMD EPYC).", "r²SCAN+rVV10 potentials and edges of a bulk crystal in our DFT code (20 atoms): 13 s on 16 vCPUs (AMD EPYC).", "HSE06 band edges of a bulk crystal in our DFT code (20 atoms): 14 s on 60 vCPUs (AMD EPYC).", "r²SCAN+rVV10 relaxation of a slab in our DFT code, 5 runs (30 to 110 atoms): 20 to 652 s each on 16 vCPUs (AMD EPYC).", "r²SCAN+rVV10 single point of a slab in our DFT code, 5 runs (30 to 110 atoms): 14 to 214 s each on 16 vCPUs (AMD EPYC)."]}